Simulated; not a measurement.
{"material": "Fm-3m CeO₂(111) on Cmcm DyCl₃(021)", "family": "junctions of semiconductors and insulators", "design": {"substrate": "DyCl3", "film": "CeO2", "fit": 1}, "method": "One abrupt interface between two stoichiometric slabs in vacuum, at 0 K, with the film strained to the substrate. Indices are on the axes of each space group's standard setting. Each crystal was relaxed beforehand in r²SCAN+rVV10 in VASP. The learned potential PET-MAD ranked its faces and endings, and with D3 chose the arrangement, and but for magnetic metals and some other magnets set the film's thinning and inner displacements and each slab's far face, which DFT holds as they are. r²SCAN+rVV10 in our DFT code (PAW, 480 eV, dipole correction) relaxed up to 6 Å on each side of the interface, and the same atoms of each slab alone, for up to three pairs of endings. The values are those of the pair with the highest work of separation less the cost of its two cuts, which is the potential's less what the bare slabs gain in DFT. Band edges are those of the unstrained bulk crystals in HSE06, plus any spin–orbit shift from r²SCAN in VASP, lined up by the atoms' potentials in each slab's middle, and followed to the interface along any field there.", "check_against_measurements": {"summary": "The valence offsets were compared with published measurements on 103 pairs, whatever face was measured, and the conduction offsets on 40, many of them derived from measured gaps. They were 0.91 and 0.93 eV off (root mean square). Half of the valence offsets were within 0.38 eV, but 19 missed by over 1 eV, and the worst by 3.9 eV. Sorted afterwards, those with a face that is said to be made neutral by a partly filled plane, or with a warning of a field, did no better than predicting no change, and those with a gap of over 6 eV were about 1.2 eV off. The work and the dipole are unchecked. About a fifth of the library was added after this comparison: most of its magnets, ordered alloys and semimetals, every crystal of over 24 atoms, and those with Pr, Nd or a noble gas.", "properties": {"valence offset": {"bar": "missed, with a mean error in a change of 0.92 eV, against a bar of 0.35 and 1.76 for predicting no change", "least_change_taken_as_resolved": "0.95 eV"}, "conduction offset": {"bar": "missed, with a mean error in a change of 0.70 eV, against a bar of 0.35 and 1.42 for predicting no change", "least_change_taken_as_resolved": "0.95 eV"}}}, "known_limit": "Where our DFT code holds a lanthanide's 4f shell in the core, it uses pslibrary's PAW files with an added f projector. That projector was set by agreement with VASP, so a repeat in VASP isn't wholly independent.", "warnings": ["The 4f electrons of Dy are held in the core, as for a trivalent atom, by pslibrary's PAW files with an added f projector that was set by agreement with VASP.", "Nothing tests how far the two crystals would react in time, or whether this interface could be grown. Other faces, endings or oxygen contents can give very different values."], "caution": "Some of these results are doubtful; see the notes after them.", "substrate": {"formula": "DyCl3", "space_group": "Cmcm", "lattice_lengths_A": [3.777, 11.799, 8.463], "face": "(021)", "cells_in_the_ending": 1, "outer_planes_before_relaxing": "Cl, DyCl at 1.9 Å, Cl at 2.7 Å", "on_the_relaxed_bare_face": "each element's outermost atom lies at a depth of 0.0 Å for Cl and 1.7 Å for Dy", "hse06_gap_eV": 4.78, "r2scan_rvv10_gap_without_spin_orbit_coupling_eV": 3.98, "spin_orbit_coupling_included": true, "bare_ionisation_energy_eV": 8.44, "bare_electron_affinity_eV": 3.65}, "film": {"formula": "CeO2", "space_group": "Fm-3m", "lattice_lengths_A": [5.422, 5.422, 5.422], "face": "(111)", "cells_in_the_ending": 1, "outer_planes_before_relaxing": "O, Ce at 0.8 Å, O at 1.6 Å", "on_the_relaxed_bare_face": "each element's outermost atom lies at a depth of 0.0 Å for O and 0.7 Å for Ce", "note": "The lattice lengths are the unstrained crystal's, and the bare levels the strained film's.", "hse06_gap_eV": 3.48, "r2scan_rvv10_gap_without_spin_orbit_coupling_eV": 2.23, "spin_orbit_coupling_included": true, "bare_ionisation_energy_eV": 7.09, "bare_electron_affinity_eV": 3.62}, "fit": "3 cells of CeO₂(111) on 1 of DyCl₃(021), with [10-1] along [100], in 39.0 Å² and 86 atoms; the film is strained by +3.6% and −1.5% in the plane and −0.8% along its normal", "values": {"valence_offset_eV": 0.04, "conduction_offset_eV": -1.26, "work_of_separation_J_per_m2": 0.52, "shortest_distance_across_A": 2.27, "interface_dipole_eV": -1.3, "alignment": "between types I and II, as the two valence edges are nearly level"}, "standard_errors": {}, "definitions": {"valence_offset_eV": "The film's valence edge less the substrate's.", "conduction_offset_eV": "The film's conduction edge less the substrate's.", "work_of_separation_J_per_m2": "The energy to part the interface into two relaxed slabs, with the film still strained.", "shortest_distance_across_A": "The shortest distance between an atom of the substrate and one of the film.", "interface_dipole_eV": "How far joining raises the film's levels against the substrate's, from where a common vacuum level puts them."}, "search": ["the learned potential PET-MAD, with D3's dispersion, relaxed 32 placings of 2 pairs of endings, and has a work of separation of 0.55 J/m² for this one", "DyCl₃ ends, before relaxing and in one cell of its face, in Cl, DyCl at 1.9 Å, Cl at 2.7 Å", "CeO₂ ends, before relaxing and in one cell of its face, in O, Ce at 0.8 Å, O at 1.6 Å", "the potential has no spin, and was given Y in place of Dy"], "other_endings": ["in the same DFT with DyCl₃ ending in Cl, DyCl at 1.6 Å, Cl at 2.1 Å, which ranks 0.07 J/m² behind: valence offset −0.29 eV, conduction offset −1.60 eV, dipole −1.76 eV and work of separation 0.45 J/m², with a bare ionisation energy of 8.56 eV for DyCl₃ and O–Dy nearest across (its joined cell's furthest atom, of O, moved 0.75 Å)"], "bonding": "shortest distance across 2.27 Å (O–Dy, the film's atom first); contacts within 1.17 times their covalent radii and 0.7 Å of both atoms' shortest: O–Dy 2.6 per nm² at 2.27 Å, Ce–Cl 7.7 per nm² at 3.06–3.28 Å", "structure": {"cell_A": [[3.777, 0.0, 0.0], [1.888, 10.316, 0.0], [0.0, 0.0, 51.2]], "symbols": "Cl Cl Dy Cl Cl Dy Cl Cl Cl Cl Dy Cl Cl Dy Cl Cl Cl Cl Dy Cl Cl Dy Cl Cl Cl Cl Dy Cl Cl Dy Cl Cl O Ce O O Ce O O Ce O O Ce O O Ce O O Ce O O Ce O O Ce O O Ce O O Ce O O Ce O O Ce O O Ce O O Ce O O Ce O O Ce O O Ce O O Ce O", "substrate_atoms": 32, "positions_from_the_learned_potential_A": [[3.78, 8.03, 6.61], [3.78, 5.16, 8.07], [1.89, 7.15, 8.34], [1.89, 2.51, 9.05], [3.78, 8.31, 9.85], [3.78, 3.56, 10.56], [1.89, 5.59, 10.74], [3.78, 0.73, 11.19], [1.89, 3.04, 12.53], [1.89, 8.5, 12.96], [1.89, 0.19, 13.13], [3.78, 5.88, 13.9], [3.78, 1.25, 14.66], [1.89, 6.95, 15.42], [3.78, 8.96, 15.59], [1.89, 4.1, 16.03], [3.78, 6.41, 17.37], [1.89, 1.56, 17.8], [3.78, 3.57, 17.97], [1.89, 9.26, 18.74], [1.89, 4.63, 19.5], [1.89, 0.0, 20.26], [3.78, 2.01, 20.43], [3.78, 7.49, 20.85], [1.89, 9.73, 22.24], [3.78, 4.96, 22.6], [1.88, 6.89, 22.8], [1.89, 2.32, 23.08], [3.77, 7.78, 24.47], [3.78, 2.85, 25.0], [1.89, 4.8, 25.3], [1.91, 1.05, 25.83], [3.72, 7.04, 44.59], [1.84, 6.0, 43.85], [3.73, 4.82, 43.06], [1.84, 6.02, 41.56], [3.73, 4.88, 40.78], [3.72, 7.18, 40.02], [3.72, 4.93, 38.46], [3.72, 7.22, 37.69], [1.84, 6.07, 36.92], [3.72, 7.22, 35.36], [1.84, 6.07, 34.59], [3.72, 4.92, 33.81], [1.84, 6.09, 32.28], [3.72, 4.95, 31.51], [3.72, 7.23, 30.76], [3.72, 4.98, 29.2], [3.72, 7.31, 28.49], [1.84, 6.28, 27.83], [1.84, 3.61, 44.59], [3.73, 2.56, 43.85], [1.84, 1.38, 43.06], [3.73, 2.58, 41.56], [1.84, 1.44, 40.78], [1.84, 3.74, 40.02], [1.84, 1.49, 38.46], [1.84, 3.78, 37.69], [3.72, 2.63, 36.92], [1.84, 3.78, 35.36], [3.72, 2.63, 34.59], [1.84, 1.48, 33.81], [3.73, 2.67, 32.25], [1.84, 1.58, 31.45], [1.84, 3.83, 30.71], [1.84, 1.64, 29.06], [1.84, 3.99, 28.32], [3.77, 3.12, 27.22], [3.72, 0.17, 44.59], [3.73, 9.44, 43.85], [1.84, 8.26, 43.06], [3.73, 9.46, 41.56], [1.84, 8.32, 40.78], [3.72, 0.3, 40.02], [1.84, 8.37, 38.46], [3.72, 0.34, 37.69], [3.72, 9.51, 36.92], [3.72, 0.34, 35.36], [3.72, 9.51, 34.59], [1.84, 8.36, 33.81], [3.72, 9.56, 32.25], [1.84, 8.4, 31.54], [3.73, 0.44, 30.67], [1.83, 8.47, 29.32], [3.74, 0.31, 28.44], [3.71, 9.47, 27.89]], "relaxed_positions_A": [[3.78, 8.03, 6.61], [3.78, 5.16, 8.07], [1.89, 7.15, 8.34], [1.89, 2.51, 9.05], [3.78, 8.31, 9.85], [3.78, 3.56, 10.56], [1.89, 5.59, 10.74], [3.78, 0.73, 11.19], [1.89, 3.04, 12.53], [1.89, 8.5, 12.96], [1.89, 0.19, 13.13], [3.78, 5.88, 13.9], [3.78, 1.25, 14.66], [1.89, 6.95, 15.42], [3.78, 8.96, 15.59], [1.89, 4.1, 16.03], [3.78, 6.41, 17.37], [1.89, 1.56, 17.8], [3.78, 3.57, 17.97], [1.89, 9.26, 18.74], [1.89, 4.63, 19.5], [1.89, 0.0, 20.26], [3.78, 2.01, 20.43], [3.78, 7.5, 20.86], [1.89, 9.73, 22.25], [3.77, 4.99, 22.65], [1.89, 6.93, 22.78], [1.88, 2.33, 23.1], [3.77, 7.79, 24.49], [3.77, 2.86, 24.99], [1.88, 4.77, 25.37], [1.89, 1.06, 25.86], [3.73, 7.05, 44.59], [1.85, 6.01, 43.86], [3.73, 4.83, 43.06], [1.84, 6.03, 41.56], [3.73, 4.89, 40.78], [3.73, 7.19, 40.02], [3.73, 4.94, 38.47], [3.73, 7.23, 37.69], [1.84, 6.08, 36.92], [3.73, 7.23, 35.36], [1.84, 6.08, 34.59], [3.73, 4.93, 33.81], [1.84, 6.1, 32.28], [3.73, 4.96, 31.49], [3.73, 7.24, 30.75], [3.73, 4.96, 29.19], [3.73, 7.31, 28.48], [1.84, 6.27, 27.84], [1.84, 3.61, 44.59], [3.73, 2.57, 43.86], [1.85, 1.39, 43.06], [3.73, 2.59, 41.56], [1.85, 1.45, 40.78], [1.84, 3.75, 40.02], [1.84, 1.5, 38.47], [1.84, 3.79, 37.69], [3.73, 2.64, 36.92], [1.84, 3.79, 35.36], [3.73, 2.64, 34.59], [1.84, 1.49, 33.81], [3.73, 2.67, 32.25], [1.85, 1.57, 31.45], [1.84, 3.83, 30.7], [1.85, 1.64, 29.06], [1.85, 3.96, 28.32], [3.76, 3.07, 27.24], [3.73, 0.17, 44.59], [3.73, 9.45, 43.86], [1.85, 8.26, 43.06], [3.73, 9.46, 41.56], [1.85, 8.33, 40.78], [3.73, 0.31, 40.02], [1.84, 8.38, 38.47], [3.73, 0.35, 37.69], [3.73, 9.52, 36.92], [3.73, 0.35, 35.36], [3.73, 9.52, 34.59], [1.84, 8.37, 33.81], [3.73, 9.57, 32.25], [1.84, 8.41, 31.52], [3.74, 0.46, 30.65], [1.84, 8.48, 29.29], [3.73, 0.34, 28.4], [3.73, 9.5, 27.88]], "largest_force_eV_per_A": 0.015}, "notes_on_the_results": {"warnings": ["The joined cell has rearranged, moving an atom of Cl in DyCl₃ by 2.1 Å, and another search could end elsewhere."]}, "run_times": ["structure search with the learned potential PET-MAD and D3 (86 atoms): 196 s on 16 vCPUs (Intel Xeon).", "r²SCAN+rVV10 potentials and edges of a bulk crystal in our DFT code (8 atoms): 7 s on 16 vCPUs (AMD EPYC).", "HSE06 band edges of a bulk crystal in our DFT code, 2 runs (3 to 8 atoms): 21 to 74 s each on 16 vCPUs (AMD EPYC).", "r²SCAN+rVV10 potentials and edges of a bulk crystal in our DFT code (3 atoms): 14 s on 16 vCPUs (AMD EPYC).", "r²SCAN+rVV10 relaxation of a slab in our DFT code, 3 runs (54 to 86 atoms): 418 to 3,777 s each on 16 vCPUs (Intel Xeon).", "r²SCAN+rVV10 single point of a slab in our DFT code, 3 runs (54 to 86 atoms): 270 to 1,198 s each on 16 vCPUs (Intel Xeon).", "r²SCAN+rVV10 relaxation of a slab in our DFT code, 2 runs (32 atoms): 22 to 33 s each on 16 vCPUs (AMD EPYC, Intel Xeon).", "r²SCAN+rVV10 single point of a slab in our DFT code, 2 runs (32 atoms): 21 to 28 s each on 16 vCPUs (AMD EPYC, Intel Xeon)."]}